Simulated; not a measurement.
{"formula": "TiZnAl", "space_group": "Imma", "property": "magnetic ordering temperature, exchange couplings and magnons", "method": {"name": "r²SCAN linear response, with a classical Monte Carlo", "program": "The DFT code and UppASD 6.0.2"}, "notes": ["The spins are turned slightly, with all the electrons free to relax, and the energy is mapped on E = −Σ J e·e over pairs of unit vectors, so a positive J favours parallel spins.", "The model leaves out anisotropy, which can hold a collinear order against a small gain.", "The Curie–Weiss temperature is much rougher than an ordering temperature, and can have the wrong sign where couplings compete.", "A coupling's neighbours are the number of such pairs that an atom of its first site has, on average.", "The remaining notes are on the crystal's structure and ground state.", "r²SCAN can give a metal moments that are too large, or that the real one lacks, and can choose the wrong order."], "caution": "Some of these results are doubtful; see the notes after them.", "structure": {"cell": {"a": 4.969, "b": 5.154, "c": 7.13}, "sites": [["Ti", "4e", 0, 0.25, 0.6301], ["Zn", "4c", 0.25, 0.25, 0.25], ["Al", "4a", 0, 0, 0]], "relaxed_in": "r²SCAN", "starting_structure": "a guess, made by putting other elements into another crystal's structure, and relaxing or resizing it with learned potentials"}, "values": {"neel_temperature_K": null, "mean_field_temperature_K": null, "curie_weiss_temperature_K": 288, "model_keeps_the_order": false, "magnon_bandwidth_meV": null, "mean_spins_with_what_they_induce_μB": {"Ti": 0.84}, "chief_couplings": [{"pair": "Ti–Ti", "distance_Å": 3.02, "neighbours": 2, "spins": "parallel", "J_meV": 19.1}, {"pair": "Ti–Ti", "distance_Å": 3.18, "neighbours": 1, "spins": "parallel", "J_meV": 8.2}, {"pair": "Ti–Ti", "distance_Å": 3.18, "neighbours": 1, "spins": "opposed", "J_meV": 1.8}, {"pair": "Ti–Ti", "distance_Å": 4.97, "neighbours": 2, "spins": "parallel", "J_meV": 6.3}, {"pair": "Ti–Ti", "distance_Å": 5.05, "neighbours": 8, "spins": "half opposed", "J_meV": 3.3}, {"pair": "Ti–Ti", "distance_Å": 5.15, "neighbours": 2, "spins": "opposed", "J_meV": -1.9}, {"pair": "Ti–Ti", "distance_Å": 5.87, "neighbours": 1, "spins": "opposed", "J_meV": -2.9}, {"pair": "Ti–Ti", "distance_Å": 5.87, "neighbours": 1, "spins": "parallel", "J_meV": -1.2}, {"pair": "Ti–Ti", "distance_Å": 5.97, "neighbours": 2, "spins": "opposed", "J_meV": -3.4}, {"pair": "Ti–Ti", "distance_Å": 5.97, "neighbours": 4, "spins": "opposed", "J_meV": -1.6}]}, "ground_state": {"method": "r²SCAN", "program": "dft", "energy_above_hull_meV_per_atom": 18, "magnetic_order": "antiferromagnetic", "kind_of_order_is_decided_in_this_method": false}, "notes_on_the_results": {"notes": ["In this calculation it is a metal.", "All of one atom's couplings add up to: Ti +77.5 meV. In such a sum each counts as positive where it favours this order. The model fades them out between 12 and 24 Å, and each sum is of the faded ones, though the chief couplings are given whole. Pairs that the crystal's symmetry relates have different couplings in this order, which no Heisenberg model on a rigid lattice would give. One cause may be that the order strains the cell, so that the pairs' lengths differ from those listed by up to 0.05 Å. The couplings are therefore averaged for all but the magnons, and then add up to: Ti +64.9 meV. In the model, parallel spins lie 4.8 meV per spin below this order, with the structure held.", "Cooled in UppASD, the model ends in a spiral or canted state, 5.5 meV per spin below this order. That gain is 14.5% of the cooled state's energy. In that state the Ti–Ti pairs at 5.05 Å that are opposed in this order have a mean cosine of +0.87, and the Ti–Ti pairs at 5.97 Å that are opposed in this order have a mean cosine of +0.67.", "In a classical Monte Carlo (UppASD) the cooled state orders at 191 K, against 294 K in mean field. Since that state isn't the collinear order that was calculated, neither of its temperatures is given as a value. Couplings from small turns may not hold so far from the calculated order, so they suggest only that turning some spins would lower it. Moments this small change their size as they turn, which the model leaves out, so the temperatures may be wrong by a factor of two or more.", "The response is on a k-mesh of 500 points, with a smearing of 0.1 eV.", "A metal's distant couplings converge slowly. In our test on 142 metals of up to 16 atoms, by the force theorem, a k-mesh 1.5 times as fine, with the couplings faded out by 36 Å, changed the mean-field temperature by a median 1%. It changed those stiffnesses and magnon speeds that we would give as values by a median 3%, and one in ten by over 14%, and it reversed the order's stability against small turns in 9 of the metals.", "The remaining notes are on the crystal's structure and ground state.", "The magnetic order is undecided, since the lowest states are too close to rank with confidence.", "In its magnetic order, a distortion strains the crystal by up to 0.5% and shifts atoms by up to 0.02 Å, which is averaged out in the structure that is given."]}, "run_times": {"this_property": ["r²SCAN single point (12 atoms, 100 k-points, spin-polarised, light settings): 14 s on 4 vCPUs (AMD EPYC).", "r²SCAN single point with exchange couplings (12 atoms, 500 k-points, spin-polarised): 4.9 min on 16 vCPUs (Intel Xeon).", "UppASD, classical Heisenberg Monte Carlo temperature scan with the model's ground state and spin waves (4 spins and 2,556 couplings per cell, supercells of some thousands of spins): 7.4 min on 4 vCPUs (AMD EPYC).", "Together these used 1.8 vCPU-hours."]}}